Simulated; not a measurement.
{"what": "One Ar atom of 35 eV hits GaN(0001), with three Cl for every four top Ga atoms, along the normal, as an ion from a plasma would", "aimed_at": "point 1 of an evenly scattered sequence", "series": "Other records change one of the energy, the projectile, the angle, the aim and the surface.", "method": "Born–Oppenheimer dynamics on r²SCAN forces from plane-wave PAW DFT in VASP, at a cutoff of 400 eV, with the PAW files N_GW_new, Ga_d_GW, H_GW, Cl_h and Ar_GW, the Γ point, Gaussian smearing of 0.08 eV and no dipole correction. Our script moved the atoms by velocity Verlet, with a varying time step. The slab was relaxed in r²SCAN, to forces of 0.03 eV/Å, and starts at rest, with no thermal or zero-point motion. The Ar arrives as a neutral atom with 35 eV far from the surface, and stands for an ion that has been neutralised on its way in. The atoms at the slab's back are on weak springs, with friction and a mass of at least 16 daltons, so that they take up the shock as a deep solid would. Atoms over 4.1 Å to the side of the first contact have a weaker friction, which takes up what would have spread sideways, unless the projectile has touched them or they're off their sites. Spin-polarised states are tried as atoms come loose. They're also tried every 70 steps while a bond is broken. From 226 fs on, up to 32 more trials come every four steps while a recoil of B, C, N, O, S, Se, Mo or W that has been torn from its bonds has no moment, or has come back with a high spin (when a lower one is tried), and up to 20 of them every ten steps while a bond is broken and there's no spin. A torn recoil counts as loose. If a trial's state is lower, and the atom or group that gains the moment is loose, that gets the difference back as motion, having been pulled back by too high a state. Otherwise the difference is lost. Whatever comes clear of the slab is taken out of the cell, and its energy is corrected for the rest of its way by calculating it and the slab apart. The run ends 60 fs after the last atom had 1 eV or was on its way out, or at a limit of time or steps. It goes on for up to 510 fs after the hardest collision while a halogen, or a projectile heavier than He, is driven in and most of the energy is potential, since it may then rebound. If a bond has changed, an atom other than H is over 2 Å from its place, or the slab has gained or lost an atom, it's then relaxed with its back held, which is a sudden quench.", "surface": "The slab was cut from the bulk crystal, with 4 bilayers, and H on three in four of the back's N atoms, which fills its bands. The lowest 2 bilayers and those H are held. The best arrangements from annealing with the learned potential PET-MAD-S were at most 0.01 eV lower in DFT. The slab is undoped, so the field of the crystal's spontaneous polarisation isn't screened by carriers. In the pattern that was calculated for this cell, two Cl in three lean into uneven bridges. For this impact it was thickened by 5.1 Å of its crystal. The cell is Ga₇₂Cl₉N₇₂H₉, over 105 Å², and 16.7 Å thick. Here only 33 atoms count as its back, and the rest are free.", "known_errors": "This is one trajectory, and no yield or mean. The first collision changes smoothly with the aim and the energy, but what leaves and what damage stays can change wholly with a shift of a few tenths of an Å, as a real surface's vibrations would bring. The surface is undamaged, where one under a plasma is soon disordered. The electrons stay in their ground state, so an ion's neutralisation energy and any heating of the electrons are left out. Along the part of its path that lies no more than 1 Å outside the slab, Lindhard and Scharff's formula puts the projectile's loss to them at 2.4 eV (7% of its energy), which is only a rough guide for so slow an atom, and ignores the slab's gap, which should lessen it. The usual cells' sizes and frictions were tested with the learned potential NEP89 and a ZBL repulsion, on 780 impacts of Ar at 25 to 75 eV on 13 surfaces, against cells of about 800 to 1,500 atoms, which for the amorphous ones were wider but no deeper. The projectile's fate was the same in 97%, and the energy that it kept differed by a mean 0.4% of the impact's. Where either cell lost an atom off its top, both lost as many in about 70%. The counts of broken bonds differed by 28% of their mean. This sort of impact hasn't been checked against measurements.", "doubts": ["Some of these results are doubtful; see the notes after them."], "depths": "Depths count down from the host's top, which is the highest atom of its own elements in the slab at rest, outside any loose molecule, and are negative above that. Bonds are judged by distance.", "first_atoms_near_the_line_of_flight_in_r²SCAN": [{"atom": "Cl", "depth_Å": -1.84, "off_the_line_by_Å": 1.42, "bonded_to": "2 Ga", "its_shortest_bond_Å": 2.31, "Bader_charge_e": -0.6}, {"atom": "Ga", "depth_Å": 0.09, "off_the_line_by_Å": 0.16, "bonded_to": "1 Cl and 3 N", "its_shortest_bond_Å": 1.94, "Bader_charge_e": 1.62}, {"atom": "N", "depth_Å": 0.66, "off_the_line_by_Å": 1.7, "bonded_to": "4 Ga", "its_shortest_bond_Å": 1.94, "Bader_charge_e": -1.56}, {"atom": "N", "depth_Å": 0.73, "off_the_line_by_Å": 1.89, "bonded_to": "4 Ga", "its_shortest_bond_Å": 1.94, "Bader_charge_e": -1.57}], "outcome_in_r²SCAN": "The Ar is reflected, and keeps 5.80 eV (16.6% of its energy). Knocked off the top: Cl. Once relaxed, atoms of the slab that have moved by over 1 Å: 6 Cl (the deepest began 1.8 Å above the host's top). The furthest move is 2.79 Å. Bonds between its remaining atoms that are broken: 8 Ga–Cl. New ones: 6 Ga–Cl (2.17 to 2.54 Å).", "the_trajectory_in_r²SCAN": {"fs": 352, "steps": 151, "the_projectile's_greatest_depth_Å": -0.86, "its_closest_approaches_Å": {"Cl": 1.83, "Ga": 1.65, "N": 1.93}, "falls_to_a_lower_electronic_state": ["0.11 eV at 135 fs"], "what_came_clear": [{"what": "Ar", "through": "the top", "clear_after_fs": 180, "kinetic_energy_far_away_eV": 5.8, "degrees_from_the_normal": 23, "turned_by_degrees": 157, "cost_of_the_rest_of_its_way_when_taken_out_eV": 0.02}, {"what": "Cl", "through": "the top", "clear_after_fs": 288, "from_depths_Å": [-2.1], "kinetic_energy_far_away_eV": 0.19, "degrees_from_the_normal": 44, "cost_of_the_rest_of_its_way_when_taken_out_eV": 0.65}], "greatest_kinetic_energy_of_one_of_the_slab's_atoms_eV": {"N": {"in_the_trajectory": 1.98, "from_a_head-on_collision_of_two_free_atoms": 26.91}, "Ga": {"in_the_trajectory": 5.65, "from_a_head-on_collision_of_two_free_atoms": 32.42}, "Cl": {"in_the_trajectory": 7.59, "from_a_head-on_collision_of_two_free_atoms": 34.88}}, "where_the_energy_is_at_the_end_eV": {"the_motion_of_all_that_left": 5.99, "the_motion_of_all_that_stayed": 8.54, "potential_energy": 15.0, "taken_up_by_friction": 6.22, "lost_in_changes_of_electronic_state": 0.11, "lost_by_the_total's_error": -0.85}, "some_steps": {"columns": ["fs", "the projectile's depth, Å", "its kinetic energy, eV", "its nearest atom, Å", "the slab's kinetic energy, eV", "the potential energy, eV"], "rows": [[1.0, -5.22, 35.03, "Cl 3.67", 0.0, -0.02], [6.0, -4.57, 34.96, "Cl 3.08", 0.0, 0.07], [11.0, -3.92, 34.19, "Cl 2.53", 0.01, 0.84], [16.2, -3.28, 30.82, "Cl 2.06", 0.2, 4.04], [21.7, -2.64, 24.32, "Cl 1.83", 2.07, 8.69], [28.0, -2.02, 20.82, "Cl 2.07", 6.69, 7.54], [34.6, -1.44, 16.48, "Ga 1.73", 8.63, 9.94], [39.3, -1.13, 10.8, "Ga 1.65", 9.78, 14.53], [58.1, -0.88, 2.33, "Ga 2.14", 16.25, 16.48], [108.5, -2.59, 4.36, "Cl 2.41", 8.49, 21.41], [147.5, -4.33, 5.63, "Cl 2.96", 11.34, 16.62], [172.2, -5.53, 5.8, "Cl 3.79", 11.77, 15.46], [215.0, null, null, null, 12.64, 13.52], [340.9, null, null, null, 8.24, 15.47]]}}, "the_hardest_collision": {"about": "The step with the greatest force on the projectile, before anything had left. Its potential energy counts from the slab at rest and the projectile far away, and is a single point in each method on r²SCAN's structures.", "fs": 39.3, "depth_Å": -1.13, "nearest_atom": "Ga", "distance_Å": 1.65, "r²SCAN_force_eV_per_Å": 27.2, "the_projectile's_kinetic_energy_eV": 10.8, "potential_energy_eV": {"r²SCAN": 14.53, "r²SCAN+rVV10": 14.28, "PBEsol": 13.48, "RPBE": 15.55}, "the_methods'_spread": "2.07 eV, which is 6% of the impact's energy"}, "afterwards": {"about": "The slab was relaxed in r²SCAN to forces of 0.07 eV/Å, which can leave a few tenths of an eV of strain. The lasting energy is that of this slab, and of each atom or group that was taken out, relaxed and at rest, over the untouched slab's and the free projectile's. The other methods' are single points on r²SCAN's structures.", "lasting_energy_eV (negative is downhill)": {"r²SCAN": 3.54, "r²SCAN+rVV10": 3.79, "PBEsol": 3.65, "RPBE": 2.56}, "methods_on_its_sign": "they agree", "starting_places_with_no_like_atom_within_1_Å": "7 Cl", "the_furthest_moves_of_over_1_Å": ["Cl from 1.55 1.83 1.84 to -0.49 -0.05 2.05", "Cl from 3.76 -0.70 1.84 to 2.73 1.85 2.22", "Cl from 0.47 -1.34 1.84 to 2.74 -1.98 2.22", "Cl from 2.62 -4.45 2.10 to 3.78 -6.44 1.69", "Cl from -4.04 -1.34 1.80 to -4.99 -0.09 2.21", "Cl from 5.38 2.72 2.10 to 5.95 3.70 2.04"]}, "tests": [{"test": "The whole impact again in PBEsol, on the slab relaxed in that at the same lattice", "outcome": "The Ar is reflected, and keeps 5.22 eV (14.9% of its energy). Knocked off the top: Cl. Once relaxed, atoms of the slab that have moved by over 1 Å: 4 Cl (the deepest began 1.8 Å above the host's top), of which 1 took a like atom's place. The furthest move is 3.49 Å. Bonds between its remaining atoms that are broken: 3 Ga–Cl. New ones: 2 Ga–Cl (2.18 to 2.43 Å).", "the_projectile's_greatest_depth_Å": -0.92, "the_fastest_recoil_eV": 7.73}, {"test": "The whole impact again in RPBE, on the slab relaxed in that at the same lattice", "outcome": "The Ar is reflected, and keeps 6.86 eV (19.6% of its energy). Nothing else leaves within 439 fs. Once relaxed, atoms of the slab that have moved by over 1 Å: 6 Cl (the deepest began 1.9 Å above the host's top). The furthest move is 1.43 Å. Bonds between its remaining atoms that are broken: 6 Ga–Cl. New ones: 6 Ga–Cl (2.29 to 2.35 Å). That is only a rearrangement, within 0.2 eV of the untouched slab's energy.", "the_projectile's_greatest_depth_Å": -0.85, "the_fastest_recoil_eV": 8.07}], "starting_structure": {"about": "36 atoms at and beneath the first contact, relaxed in r²SCAN. All places are in Cartesian Å, with x and y from the aim, and z from the host's top. The line of flight crosses x = y = 0 at z = 4.09.", "cell": [[-5.503, 9.531, 0.0], [-11.006, 0.0, 0.0], [0.0, 0.0, 30.7]], "r²SCAN_gap_on_these_k-points_eV": 2.55, "atoms": ["Cl -2.21 1.53 2.10", "Cl 0.47 -1.34 1.84", "Cl 1.55 1.83 1.84", "Cl 3.76 -0.70 1.84", "Cl -1.69 -3.80 1.80", "Cl -4.04 -1.34 1.80", "Ga 0.18 3.14 0.00", "Ga 0.02 -3.19 0.00", "Ga -2.62 1.54 -0.04", "Ga 2.87 -1.62 -0.08", "Ga 0.11 -0.12 -0.09", "Ga 2.78 1.53 -0.09", "Ga -2.77 -1.63 -0.12", "N -0.75 1.53 -0.66", "N 1.88 -3.18 -0.66", "N 4.64 1.45 -0.66", "N -3.58 3.11 -0.68", "N -0.93 -1.65 -0.73", "N 1.99 3.20 -0.74", "N -3.61 0.01 -0.75", "N -0.88 4.63 -0.75", "N 1.92 -0.07 -0.77", "N -3.58 -3.25 -0.79", "Ga -0.81 1.53 -2.64", "Ga 1.92 -3.23 -2.64", "Ga -3.59 -0.04 -2.68", "Ga -0.86 -1.65 -2.69", "Ga 1.94 3.14 -2.69", "Ga 1.93 -0.06 -2.71", "N -2.64 1.54 -3.31", "N 0.08 -0.07 -3.32", "N 0.10 3.11 -3.33", "N 0.09 -3.23 -3.32", "N 2.84 1.54 -3.33", "N 2.85 -1.66 -3.33", "N -2.68 -1.63 -3.35"]}, "notes_on_the_results": {"doubts": ["The total energy rose by up to 0.86 eV (2% of the impact's energy)."]}, "run_times": ["r²SCAN relaxation in VASP (162 atoms): 3,050 s on 32 vCPUs (AMD EPYC).", "single points of a free atom or molecule in VASP, in several spin states (r²SCAN), 2 runs (1 atoms): 28 to 32 s each on 16 vCPUs (AMD EPYC).", "a leg of a r²SCAN trajectory in VASP, 8 runs (163 atoms): 4,509 to 17,582 s each on 32 vCPUs (AMD EPYC, Intel Xeon).", "r²SCAN relaxation in VASP, after an impact (161 atoms): 4,450 s on 32 vCPUs (AMD EPYC).", "single points in VASP (r²SCAN, r²SCAN+rVV10, PBEsol, RPBE), 3 runs (161 to 163 atoms): 408 to 898 s each on 32 vCPUs (AMD EPYC).", "single points of a free atom or molecule in VASP, in several spin states (r²SCAN, r²SCAN+rVV10, PBEsol, RPBE), 2 runs (1 atoms): 54 to 68 s each on 16 vCPUs (AMD EPYC).", "r²SCAN single point in VASP, with Bader's charges by critic2 (162 atoms): 350 s on 32 vCPUs (AMD EPYC).", "PBEsol relaxation in VASP (162 atoms): 3,136 s on 32 vCPUs (AMD EPYC).", "single points of a free atom or molecule in VASP, in several spin states (PBEsol), 2 runs (1 atoms): 13 to 25 s each on 16 vCPUs (AMD EPYC).", "a leg of a PBEsol trajectory in VASP, 3 runs (163 atoms): 6,381 to 7,406 s each on 32 vCPUs (AMD EPYC).", "PBEsol relaxation in VASP, after an impact (161 atoms): 4,749 s on 32 vCPUs (Intel Xeon).", "RPBE relaxation in VASP (162 atoms): 3,368 s on 32 vCPUs (AMD EPYC).", "single points of a free atom or molecule in VASP, in several spin states (RPBE) (1 atoms): 24 s on 16 vCPUs (AMD EPYC).", "a leg of a RPBE trajectory in VASP, 3 runs (163 atoms): 2,042 to 7,392 s each on 32 vCPUs (AMD EPYC).", "RPBE relaxation in VASP, after an impact (162 atoms): 1,951 s on 32 vCPUs (Intel Xeon)."]}